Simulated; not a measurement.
{"formula": "CrRh6Al5", "space_group": "Immm", "property": "magnetic ground state among collinear orders", "method": {"name": "r²SCAN", "program": "dft", "known_error": "On metals of V to Ni other than oxides and halides in our tests, it told rightly whether a magnet has a net moment or is an antiferromagnet in 82 of 96, made strong magnets' net moments 14% too large on average, and gave moments to 13 of 22 that have no magnetic order. Its competing phases and elements may have used any of our builds. Put on one zero, their energies agreed within 0.13 meV per atom in nine of ten, but about one magnetic run in fifty ended in another state."}, "notes": ["The moments are spins alone, and a site's is that within a sphere whose radius is about 0.4 of its atom's shortest bond.", "Plain r²SCAN's moments in the antiferromagnetic metals that we tested were about right where the measured ones are large, but 1 to 2 μB too high where those are about 2 μB or less. Plain r²SCAN also gives moments, small or large, to many metals that have no magnetic order."], "caution": "Some of these results are doubtful; see the notes after them.", "values": {"magnetic_order": "antiferromagnetic", "kind_of_order_is_decided_in_this_method": true, "net_moment_μB_per_formula_unit": 0.0, "site_moments_μB": {"Cr": [3.04, -3.04]}, "list_of_orders": [{"order": "the ground state's order (spins opposed in all of the Cr–Cr pairs at 4.22 Å, none at 5.98 Å and 2/3 at 7.32 Å)", "energy_meV_per_magnetic_atom": -31}, {"order": "spins opposed in none of the Cr–Cr pairs at 4.22 Å, all at 5.98 Å and 2/3 at 7.32 Å", "energy_meV_per_magnetic_atom": -25}, {"order": "spins opposed in all of the Cr–Cr pairs at 4.22 Å, all at 5.98 Å and 1/3 at 7.32 Å", "energy_meV_per_magnetic_atom": -15.8}, {"order": "parallel spins", "energy_meV_per_magnetic_atom": 0}]}, "structure": {"cell": {"a": 4.217, "b": 5.989, "c": 12.663}, "sites": [["Cr", "2a", 0, 0, 0], ["Rh", "4h", 0, 0.244, 0.5], ["Rh", "8l", 0, 0.2528, 0.1683], ["Al", "2d", 0.5, 0, 0.5], ["Al", "4i", 0, 0, 0.3324], ["Al", "4j", 0.5, 0, 0.1633]], "relaxed_in": "r²SCAN", "starting_structure": "a guess, made by putting other elements into another crystal's structure, and relaxing or resizing it with learned potentials"}, "ground_state": {"method": "r²SCAN", "program": "dft", "energy_above_hull_meV_per_atom": 0}, "notes_on_the_results": {"notes": ["By their coarse meshes of k-points, the list's energies can be several meV off.", "Spins are opposed in all of the Cr–Cr pairs at 4.22 Å and in none at 5.99 Å. The spins form alternating (101) layers, 4.0 Å apart.", "This is the lowest state found from five collinear starts. The list's distances and energies, per Cr, are from rougher runs with fewer k-points, on the structure relaxed from parallel spins. With the two compared states relaxed and with the full k-points, this state lies 29 meV per Cr below parallel spins. The list leaves out further states, from +7.8 up."]}}